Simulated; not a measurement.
{"material": "amorphous Si₄₉La₄₆Y₅ oxynitride with 27% N", "family": "silicate, aluminate and oxynitride glasses", "design": {"Al": 0, "Mg": 0, "Sr": 0, "La": 46, "Y": 5, "Sc": 0, "Ta": 0, "Ti": 0, "nitrogen": 27}, "nominal_atomic_percent": {"Si": 19.31, "La": 18.13, "Y": 1.97, "O": 44.23, "N": 16.36}, "method": "One small cell of this glass, which a learned potential quenched from the melt. r²SCAN in the DFT code relaxed the atoms without spin, in a cell whose volume the potential had set, and HSE06 was run on the result. A gap lies between a cell's highest filled and lowest empty levels at Γ, so tail and defect states count. The formation energy is from the elements' crystals and O₂ and N₂ molecules, with no correction. The quench is many orders of magnitude faster than any real melt's, and the glass has no hydrogen or pores, so a deposited film may be denser or lighter. This composition may crystallise, unmix or lose nitrogen when it is really melted.", "check_against_measurements": "None of these values has been checked against measurements.", "atoms_in_the_cell": {"La": 15, "N": 13, "O": 36, "Si": 15, "Y": 2}, "shows_crystalline_order": false, "formation_energy_ev_per_atom": -2.819, "r2scan_gap_ev": 3.433, "hse06_gap_ev": 4.348, "relaxation": {"converged": true, "steps": 13, "energy_change_ev": -0.199, "largest_force_left_ev_per_angstrom": 0.025}, "structure_from_the_learned_potential": {"cubic_cell_side_angstrom": 10.561, "positions_angstrom": {"La": [[5.011, 10.218, 5.958], [5.026, 3.582, 6.851], [6.598, 3.378, 3.233], [0.793, 0.947, 4.465], [9.207, 9.768, 0.701], [4.933, 8.071, 2.41], [3.09, 9.212, 9.403], [2.533, 4.3, 9.346], [1.52, 7.403, 5.756], [5.328, 1.305, 0.006], [8.374, 6.762, 2.496], [5.93, 4.943, 0.091], [7.516, 6.369, 5.818], [10.063, 3.899, 0.81], [2.793, 3.946, 2.678]], "N": [[4.98, 7.058, 9.016], [0.415, 5.18, 9.024], [5.231, 6.112, 6.281], [7.513, 9.525, 6.596], [6.146, 6.344, 3.662], [3.235, 0.434, 0.345], [7.236, 0.739, 8.806], [0.901, 8.164, 8.112], [1.136, 5.44, 1.624], [10.339, 9.797, 6.082], [8.43, 0.225, 4.306], [9.494, 10.199, 8.735], [7.522, 8.379, 9.243]], "O": [[9.064, 6.791, 7.53], [2.392, 8.162, 1.7], [5.942, 1.811, 5.65], [1.976, 7.014, 10.116], [8.743, 4.872, 4.068], [1.449, 0.231, 8.08], [7.901, 5.507, 9.368], [1.542, 2.59, 0.701], [1.584, 9.181, 3.988], [7.826, 4.466, 1.54], [4.985, 3.304, 1.6], [9.835, 2.851, 5.563], [9.343, 2.419, 8.18], [3.693, 8.307, 6.935], [3.442, 6.763, 4.201], [4.487, 4.28, 4.462], [6.878, 1.202, 2.225], [2.981, 5.816, 7.574], [0.298, 5.227, 5.546], [8.777, 7.984, 4.653], [10.334, 8.306, 2.136], [9.774, 7.339, 10.073], [6.472, 7.155, 0.762], [2.535, 1.591, 2.866], [5.718, 9.91, 3.774], [0.378, 3.414, 3.342], [7.467, 3.991, 6.576], [2.535, 2.738, 7.645], [4.916, 3.439, 9.185], [3.768, 6.002, 1.207], [5.273, 9.298, 10.549], [9.244, 1.546, 0.135], [4.058, 0.553, 8.063], [0.919, 10.524, 1.764], [7.546, 9.19, 2.178], [2.737, 0.809, 5.831]], "Si": [[4.27, 6.839, 7.49], [0.599, 6.866, 9.189], [1.179, 8.994, 2.461], [4.78, 5.924, 4.623], [7.822, 9.76, 8.236], [8.496, 6.958, 9.049], [10.128, 4.132, 4.552], [6.01, 7.979, 9.956], [8.786, 9.463, 5.394], [2.227, 6.567, 1.13], [0.227, 9.676, 7.704], [8.853, 1.26, 9.154], [2.662, 1.154, 7.422], [2.132, 1.162, 1.324], [7.17, 10.466, 3.178]], "Y": [[9.608, 4.45, 7.469], [8.015, 1.758, 6.29]]}}, "structure_relaxed_by_dft": {"cubic_cell_side_angstrom": 10.561, "positions_angstrom": {"La": [[4.982, 10.271, 5.952], [5.108, 3.585, 6.862], [6.601, 3.282, 3.237], [0.78, 0.98, 4.445], [9.197, 9.755, 0.721], [4.929, 8.067, 2.403], [3.072, 9.207, 9.359], [2.604, 4.371, 9.356], [1.565, 7.374, 5.749], [5.298, 1.311, 0.008], [8.385, 6.719, 2.517], [5.937, 4.932, 0.142], [7.549, 6.364, 5.825], [10.047, 3.935, 0.702], [2.764, 3.975, 2.713]], "N": [[4.936, 7.03, 9.003], [0.417, 5.215, 9.052], [5.257, 6.108, 6.26], [7.524, 9.613, 6.563], [6.151, 6.345, 3.62], [3.208, 0.435, 0.326], [7.231, 0.746, 8.813], [0.91, 8.178, 8.069], [1.012, 5.498, 1.681], [10.321, 9.884, 6.084], [8.45, 0.208, 4.243], [9.481, 10.205, 8.723], [7.485, 8.345, 9.173]], "O": [[9.059, 6.714, 7.561], [2.394, 8.139, 1.742], [6.016, 1.813, 5.609], [1.943, 7.068, 10.135], [8.764, 4.844, 4.096], [1.454, 0.226, 8.077], [7.964, 5.503, 9.522], [1.561, 2.62, 0.72], [1.598, 9.196, 3.988], [7.859, 4.436, 1.577], [5.014, 3.282, 1.618], [9.839, 2.852, 5.589], [9.336, 2.45, 8.257], [3.719, 8.322, 6.9], [3.45, 6.698, 4.184], [4.546, 4.255, 4.449], [6.832, 1.099, 2.177], [2.961, 5.861, 7.493], [0.329, 5.223, 5.538], [8.83, 7.988, 4.66], [10.342, 8.303, 2.141], [9.78, 7.418, 10.044], [6.423, 7.156, 0.737], [2.556, 1.584, 2.858], [5.733, 9.844, 3.806], [0.427, 3.363, 3.406], [7.471, 3.993, 6.646], [2.431, 2.771, 7.714], [4.915, 3.468, 9.193], [3.646, 5.895, 1.173], [5.259, 9.298, 10.493], [9.221, 1.524, 0.172], [4.038, 0.624, 8.037], [0.922, 10.52, 1.744], [7.524, 9.101, 2.186], [2.709, 0.919, 5.836]], "Si": [[4.281, 6.846, 7.451], [0.591, 6.901, 9.175], [1.184, 9.004, 2.464], [4.813, 5.896, 4.605], [7.813, 9.772, 8.222], [8.504, 6.937, 9.07], [10.151, 4.121, 4.563], [5.984, 7.969, 9.92], [8.805, 9.48, 5.363], [2.147, 6.566, 1.147], [0.22, 9.704, 7.695], [8.845, 1.249, 9.185], [2.625, 1.208, 7.436], [2.139, 1.18, 1.323], [7.165, 10.402, 3.162]], "Y": [[9.688, 4.428, 7.457], [8.047, 1.718, 6.321]]}}, "run_times": ["a learned potential's quench at 7 K/ps in LAMMPS, 4 melts to a run, 4 runs (401 atoms): 3,003 to 3,776 s each on 4 vCPUs (AMD EPYC).", "a learned potential's quench of 6 small cells in LAMMPS (81 atoms): 211 s on 4 vCPUs (AMD EPYC).", "r²SCAN relaxation, 6 runs (79 to 81 atoms): 29 to 181 s each on 16 vCPUs (AMD EPYC, Intel Xeon).", "r²SCAN single point, 6 runs (79 to 81 atoms): 7 to 12 s each on 16 vCPUs (AMD EPYC).", "HSE06 single point, 6 runs (79 to 81 atoms): 15 to 36 s each on 16 vCPUs (AMD EPYC)."]}